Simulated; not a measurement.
{"material": "I4/mmm Hf₃Te₂(001) on P2₁/m V₂O₅(001)", "family": "metals on semiconductors and insulators", "design": {"substrate": "V2O5", "film": "Hf3Te2", "fit": 1}, "method": "One abrupt interface between two stoichiometric slabs in vacuum, at 0 K, with the film strained to the substrate. Indices are on the axes of each space group's standard setting. Each crystal was relaxed beforehand in r²SCAN+rVV10 in VASP. The learned potential PET-MAD ranked its faces and endings, and with D3 chose the arrangement, and but for magnetic metals and some other magnets set the film's thinning and inner displacements and each slab's far face, which DFT holds as they are. r²SCAN+rVV10 in our DFT code (PAW, 480 eV, dipole correction) relaxed up to 6 Å on each side of the interface, and the same atoms of each slab alone, for up to three pairs of endings. The values are those of the pair with the highest work of separation less the cost of its two cuts, which is the potential's less what the bare slabs gain in DFT. Band edges are those of the unstrained bulk crystals in HSE06, plus any spin–orbit shift from r²SCAN in VASP, lined up by the atoms' potentials in each slab's middle, and followed to the interface along any field there.", "check_against_measurements": {"summary": "The barriers were compared with published measurements on 249 pairs, whatever face was measured and with a pair's two barriers related by its measured gap, and were 0.45 eV off for electrons and 0.53 for holes (root mean square), with the largest misses on wide gaps. Their differences between two substrates under one metal beat predicting none, though for electrons only narrowly without the gaps of over 5 eV, but those between two metals on one substrate didn't: they were 0.44 eV off against 0.38, though 70% of those measured at 0.2 eV or more had the right sign. The works were compared with those of 62 pairs, mostly from liquid drops on ceramics or glass and then raised by 28% (the median by which the solid metals' calculated surface energies exceed their liquids' measured surface tensions), and were 0.76 J/m² too high on average, most of all on nitrides, SiC and diamond, and their differences were worse than predicting none (1.04 against 0.54 J/m²). The dipole is unchecked. Where two metals' barriers were calculated to differ by 0.65 eV or more, the measured difference was typically a third of that, so a ranking of metals is the calculation's, and may not hold in real contacts. The 25 electron barriers that were calculated at 0.6 eV or less, with 1.5 eV or more for holes, were 0.5 eV too low on average. About a fifth of the library was added after this comparison: most of its magnets, ordered alloys and semimetals, every crystal of over 24 atoms, and those with Pr, Nd or a noble gas. Eleven electron barriers with those metals, seven of them Cr's, were then 0.77 eV off, or 0.43 without Cr on BN, which was 2.2 eV too low. Three more were stopped unfinished.", "properties": {"electron barrier": {"bar": "missed, with an error in a change of substrate of 0.63 eV, against a bar of 0.40 and 1.31 for predicting no change", "least_change_taken_as_resolved": "0.65 eV"}, "hole barrier": {"bar": "missed, with an error in a change of substrate of 0.80 eV, against a bar of 0.40 and 1.71 for predicting no change", "least_change_taken_as_resolved": "0.8 eV"}}, "failed": {"a barrier's change between two metals on one substrate": "an error of 0.44 eV, against a bar of 0.40 and 0.38 for predicting no change", "work of separation": "an error in a change of 1.04 J/m², against a bar of 0.45 and 0.54 for predicting no change"}}, "warnings": ["Nothing tests how far the two crystals would react in time, or whether this interface could be grown. Other faces, endings or oxygen contents can give very different values."], "caution": "Some of these results are doubtful; see the notes after them.", "substrate": {"formula": "V2O5", "space_group": "P2_1/m", "lattice_lengths_A": [6.248, 3.549, 6.996], "face": "(001)", "cells_in_the_ending": 1, "outer_planes_before_relaxing": "O, VO at 1.5 Å, O₂ at 2.2 Å, V at 2.8 Å", "on_the_relaxed_bare_face": "each element's outermost atom lies at a depth of 0.0 Å for O and 1.5 Å for V", "hse06_gap_eV": 2.83, "r2scan_rvv10_gap_without_spin_orbit_coupling_eV": 1.75, "spin_orbit_coupling_included": false, "bare_ionisation_energy_eV": 9.77, "bare_electron_affinity_eV": 6.94}, "film": {"formula": "Hf3Te2", "space_group": "I4/mmm", "lattice_lengths_A": [3.68, 3.68, 18.276], "face": "(001)", "cells_in_the_ending": 1, "outer_planes_before_relaxing": "Te, Hf at 1.3 Å", "on_the_relaxed_bare_face": "each element's outermost atom lies at a depth of 0.0 Å for Te and 1.3 Å for Hf", "note": "The lattice lengths are the unstrained crystal's, and the bare levels the strained film's.", "bare_work_function_eV": 4.1}, "fit": "5 cells of Hf₃Te₂(001) on 3 of V₂O₅(001), with [010] along [010], in 66.5 Å² and 176 atoms; the film is strained by +1.9% and −3.6% in the plane and +0.7% along its normal", "values": {"electron_barrier_eV": 0.34, "hole_barrier_eV": 2.49, "work_of_separation_J_per_m2": 0.62, "shortest_distance_across_A": 2.18, "interface_dipole_eV": -3.18}, "standard_errors": {"electron_barrier_eV": 0.2, "hole_barrier_eV": 0.2, "interface_dipole_eV": 0.2}, "definitions": {"electron_barrier_eV": "The substrate's conduction edge less the Fermi level.", "hole_barrier_eV": "The Fermi level less the substrate's valence edge.", "work_of_separation_J_per_m2": "The energy to part the interface into two relaxed slabs, with the film still strained.", "shortest_distance_across_A": "The shortest distance between an atom of the substrate and one of the film.", "interface_dipole_eV": "How far joining raises the film's levels against the substrate's, from where a common vacuum level puts them.", "standard_errors": "Rough allowances for tied endings, a field in a slab, charge in r²SCAN's bands or a semimetal's gap on the k-mesh. They aren't statistical, and leave out the method's own error."}, "search": ["the learned potential PET-MAD, with D3's dispersion, relaxed 32 placings, and has a work of separation of 0.78 J/m² for this one", "V₂O₅ ends, before relaxing and in one cell of its face, in O, VO at 1.5 Å, O₂ at 2.2 Å, V at 2.8 Å", "Hf₃Te₂ ends, before relaxing and in one cell of its face, in Te, Hf at 1.3 Å"], "other_endings": [], "bonding": "shortest distance across 2.18 Å (Hf–O, the film's atom first); contacts within 1.17 times their covalent radii and 0.7 Å of both atoms' shortest: Hf–O 3.0 per nm² at 2.18–2.21 Å", "structure": {"cell_A": [[3.549, 0.0, 0.0], [0.0, 18.745, 0.0], [0.0, 0.0, 51.2]], "symbols": "O O V O O V O O V O O V O O O O V O O V O O V O O V O O O O V O O V O O V O O V O O O O V O O V O O V O O V O O O O V O O V O O V O O V O O O O V O O V O O V O O V O O O O V O O V O O V O O V O O O O V O O V O O V O O V O O O O V O O V O O V O O V O O Te Hf Hf Hf Te Te Hf Hf Hf Te Te Hf Hf Hf Te Te Hf Hf Hf Te Te Hf Hf Hf Te Te Hf Hf Hf Te Te Hf Hf Hf Te Te Hf Hf Hf Te Te Hf Hf Hf Te Te Hf Hf Hf Te", "substrate_atoms": 126, "positions_from_the_learned_potential_A": [[2.66, 1.88, 6.81], [2.66, 5.88, 8.19], [2.66, 1.48, 8.31], [0.89, 1.51, 8.92], [2.66, 3.38, 9.05], [2.66, 4.91, 9.61], [0.88, 5.21, 10.07], [2.66, 0.82, 10.55], [0.88, 1.13, 11.0], [0.89, 2.66, 11.53], [2.66, 4.53, 11.7], [0.88, 4.57, 12.3], [0.89, 0.15, 12.43], [2.66, 1.95, 13.8], [0.89, 4.15, 13.81], [2.66, 5.95, 15.18], [2.66, 1.55, 15.32], [0.89, 1.56, 15.92], [2.66, 3.43, 16.08], [2.66, 4.97, 16.61], [0.89, 5.29, 17.08], [2.66, 0.85, 17.52], [0.89, 1.16, 17.99], [0.89, 2.71, 18.53], [2.66, 4.58, 18.68], [0.89, 4.58, 19.28], [0.89, 0.19, 19.42], [2.66, 1.99, 20.79], [0.89, 4.18, 20.8], [2.66, 6.05, 22.16], [2.66, 1.62, 22.29], [0.89, 1.55, 22.81], [2.66, 3.47, 22.99], [2.66, 5.02, 23.52], [0.89, 5.34, 24.01], [2.66, 0.91, 24.45], [0.89, 1.28, 24.79], [0.89, 2.85, 25.15], [2.66, 4.65, 25.55], [0.89, 4.61, 26.07], [0.89, 0.49, 26.35], [0.89, 3.8, 27.46], [2.66, 8.13, 6.81], [2.66, 12.13, 8.19], [2.66, 7.73, 8.31], [0.89, 7.76, 8.92], [2.66, 9.63, 9.05], [2.66, 11.16, 9.61], [0.88, 11.46, 10.07], [2.66, 7.07, 10.55], [0.88, 7.38, 11.0], [0.89, 8.91, 11.53], [2.66, 10.78, 11.7], [0.88, 10.82, 12.3], [0.89, 6.4, 12.43], [2.66, 8.2, 13.8], [0.89, 10.4, 13.81], [2.66, 12.2, 15.18], [2.66, 7.8, 15.32], [0.89, 7.81, 15.92], [2.66, 9.67, 16.08], [2.66, 11.22, 16.61], [0.89, 11.54, 17.08], [2.66, 7.1, 17.52], [0.89, 7.41, 17.99], [0.89, 8.96, 18.53], [2.66, 10.83, 18.68], [0.89, 10.83, 19.28], [0.89, 6.44, 19.42], [2.66, 8.24, 20.79], [0.89, 10.43, 20.8], [2.66, 12.29, 22.29], [2.66, 7.9, 22.32], [0.89, 7.9, 22.96], [2.66, 9.77, 23.1], [2.66, 11.29, 23.67], [0.89, 11.55, 24.2], [2.66, 7.19, 24.59], [0.89, 7.47, 25.0], [0.89, 8.96, 25.66], [2.66, 10.89, 25.76], [0.89, 10.94, 26.27], [0.89, 6.39, 26.44], [0.89, 10.48, 27.89], [2.66, 14.38, 6.81], [2.66, 18.38, 8.19], [2.66, 13.98, 8.31], [0.89, 14.01, 8.92], [2.66, 15.88, 9.05], [2.66, 17.4, 9.61], [0.88, 17.71, 10.07], [2.66, 13.32, 10.55], [0.88, 13.63, 11.0], [0.89, 15.16, 11.53], [2.66, 17.03, 11.7], [0.88, 17.06, 12.3], [0.89, 12.65, 12.43], [2.66, 14.45, 13.8], [0.89, 16.64, 13.81], [2.66, 18.44, 15.18], [2.66, 14.05, 15.32], [0.89, 14.06, 15.92], [2.66, 15.92, 16.08], [2.66, 17.47, 16.61], [0.89, 17.78, 17.08], [2.66, 13.35, 17.52], [0.89, 13.66, 17.99], [0.89, 15.21, 18.53], [2.66, 17.07, 18.68], [0.89, 17.08, 19.28], [0.89, 12.69, 19.42], [2.66, 14.49, 20.79], [0.89, 16.68, 20.8], [2.66, 18.44, 22.18], [2.66, 14.16, 22.33], [0.89, 14.16, 23.0], [2.66, 15.99, 23.14], [2.66, 17.55, 23.61], [0.89, 17.8, 24.18], [2.66, 13.53, 24.69], [0.89, 13.85, 25.11], [0.89, 15.33, 25.82], [2.66, 17.26, 25.85], [0.89, 17.42, 26.3], [0.89, 12.74, 26.51], [0.89, 17.43, 27.99], [0.9, 6.57, 44.39], [2.67, 8.45, 43.06], [0.89, 6.57, 41.37], [2.67, 8.45, 39.66], [0.89, 6.57, 38.33], [2.67, 8.45, 35.23], [0.89, 6.57, 33.9], [2.67, 8.58, 32.15], [0.89, 6.62, 30.63], [2.67, 4.81, 29.38], [0.9, 2.82, 44.39], [2.67, 4.7, 43.06], [0.89, 2.82, 41.37], [2.67, 4.7, 39.66], [0.89, 2.82, 38.33], [2.67, 4.7, 35.23], [0.89, 2.82, 33.9], [2.67, 4.67, 32.28], [0.89, 2.85, 30.46], [2.67, 1.09, 29.06], [0.9, 17.82, 44.39], [2.67, 0.95, 43.06], [0.89, 17.82, 41.37], [2.67, 0.95, 39.66], [0.89, 17.82, 38.33], [2.67, 0.95, 35.23], [0.89, 17.82, 33.9], [2.67, 0.89, 32.13], [0.89, 17.81, 30.11], [2.67, 15.7, 29.29], [0.9, 14.07, 44.39], [2.67, 15.94, 43.06], [0.89, 14.07, 41.37], [2.67, 15.95, 39.66], [0.89, 14.07, 38.33], [2.67, 15.95, 35.23], [0.89, 14.07, 33.9], [2.67, 16.06, 32.19], [0.89, 14.02, 30.7], [2.67, 12.37, 29.24], [0.9, 10.32, 44.39], [2.67, 12.19, 43.06], [0.89, 10.32, 41.37], [2.67, 12.2, 39.66], [0.89, 10.32, 38.33], [2.67, 12.2, 35.23], [0.89, 10.32, 33.9], [2.67, 12.04, 32.18], [0.89, 10.31, 30.07], [2.67, 8.28, 29.09]], "relaxed_positions_A": [[2.66, 1.88, 6.81], [2.66, 5.88, 8.19], [2.66, 1.48, 8.31], [0.89, 1.51, 8.92], [2.66, 3.38, 9.05], [2.66, 4.91, 9.61], [0.88, 5.21, 10.07], [2.66, 0.82, 10.55], [0.88, 1.13, 11.0], [0.89, 2.66, 11.53], [2.66, 4.53, 11.7], [0.88, 4.57, 12.3], [0.89, 0.15, 12.43], [2.66, 1.95, 13.8], [0.89, 4.15, 13.81], [2.66, 5.95, 15.18], [2.66, 1.55, 15.32], [0.89, 1.56, 15.92], [2.66, 3.43, 16.08], [2.66, 4.97, 16.61], [0.89, 5.29, 17.08], [2.66, 0.85, 17.52], [0.89, 1.16, 17.99], [0.89, 2.71, 18.53], [2.66, 4.58, 18.68], [0.89, 4.58, 19.28], [0.89, 0.19, 19.42], [2.66, 1.99, 20.79], [0.89, 4.18, 20.8], [2.66, 6.03, 22.16], [2.66, 1.62, 22.29], [0.89, 1.54, 22.82], [2.66, 3.47, 22.99], [2.66, 5.02, 23.53], [0.89, 5.33, 24.03], [2.66, 0.89, 24.45], [0.89, 1.26, 24.82], [0.89, 2.83, 25.19], [2.66, 4.64, 25.57], [0.89, 4.57, 26.09], [0.89, 0.45, 26.36], [0.89, 3.81, 27.51], [2.66, 8.13, 6.81], [2.66, 12.13, 8.19], [2.66, 7.73, 8.31], [0.89, 7.76, 8.92], [2.66, 9.63, 9.05], [2.66, 11.16, 9.61], [0.88, 11.46, 10.07], [2.66, 7.07, 10.55], [0.88, 7.38, 11.0], [0.89, 8.91, 11.53], [2.66, 10.78, 11.7], [0.88, 10.82, 12.3], [0.89, 6.4, 12.43], [2.66, 8.2, 13.8], [0.89, 10.4, 13.81], [2.66, 12.2, 15.18], [2.66, 7.8, 15.32], [0.89, 7.81, 15.92], [2.66, 9.67, 16.08], [2.66, 11.22, 16.61], [0.89, 11.54, 17.08], [2.66, 7.1, 17.52], [0.89, 7.41, 17.99], [0.89, 8.96, 18.53], [2.66, 10.83, 18.68], [0.89, 10.83, 19.28], [0.89, 6.44, 19.42], [2.66, 8.24, 20.79], [0.89, 10.43, 20.8], [2.66, 12.28, 22.28], [2.66, 7.91, 22.32], [0.89, 7.88, 22.94], [2.66, 9.75, 23.09], [2.66, 11.28, 23.66], [0.89, 11.54, 24.2], [2.66, 7.16, 24.56], [0.89, 7.44, 25.01], [0.89, 8.95, 25.65], [2.66, 10.87, 25.75], [0.89, 10.89, 26.28], [0.89, 6.39, 26.44], [0.89, 10.48, 27.9], [2.66, 14.38, 6.81], [2.66, 18.38, 8.19], [2.66, 13.98, 8.31], [0.89, 14.01, 8.92], [2.66, 15.88, 9.05], [2.66, 17.4, 9.61], [0.88, 17.71, 10.07], [2.66, 13.32, 10.55], [0.88, 13.63, 11.0], [0.89, 15.16, 11.53], [2.66, 17.03, 11.7], [0.88, 17.06, 12.3], [0.89, 12.65, 12.43], [2.66, 14.45, 13.8], [0.89, 16.64, 13.81], [2.66, 18.44, 15.18], [2.66, 14.05, 15.32], [0.89, 14.06, 15.92], [2.66, 15.92, 16.08], [2.66, 17.47, 16.61], [0.89, 17.78, 17.08], [2.66, 13.35, 17.52], [0.89, 13.66, 17.99], [0.89, 15.21, 18.53], [2.66, 17.07, 18.68], [0.89, 17.08, 19.28], [0.89, 12.69, 19.42], [2.66, 14.49, 20.79], [0.89, 16.68, 20.8], [2.66, 18.44, 22.19], [2.66, 14.16, 22.33], [0.89, 14.14, 22.98], [2.66, 15.98, 23.12], [2.66, 17.54, 23.61], [0.89, 17.8, 24.18], [2.66, 13.48, 24.66], [0.89, 13.82, 25.1], [0.89, 15.3, 25.8], [2.66, 17.23, 25.8], [0.89, 17.37, 26.3], [0.89, 12.72, 26.49], [0.89, 17.37, 27.98], [0.89, 6.57, 44.46], [2.66, 8.45, 43.13], [0.89, 6.57, 41.43], [2.66, 8.45, 39.72], [0.89, 6.57, 38.39], [2.66, 8.45, 35.29], [0.89, 6.57, 33.97], [2.66, 8.57, 32.19], [0.89, 6.62, 30.65], [2.66, 4.82, 29.4], [0.89, 2.82, 44.46], [2.66, 4.7, 43.13], [0.89, 2.82, 41.43], [2.66, 4.7, 39.72], [0.89, 2.82, 38.39], [2.66, 4.7, 35.29], [0.89, 2.82, 33.97], [2.66, 4.68, 32.32], [0.89, 2.85, 30.47], [2.66, 1.08, 29.08], [0.89, 17.82, 44.46], [2.66, 0.95, 43.13], [0.89, 17.82, 41.43], [2.66, 0.95, 39.72], [0.89, 17.82, 38.39], [2.66, 0.95, 35.29], [0.89, 17.82, 33.97], [2.66, 0.9, 32.17], [0.89, 17.79, 30.12], [2.66, 15.67, 29.3], [0.89, 14.07, 44.46], [2.66, 15.94, 43.13], [0.89, 14.07, 41.43], [2.66, 15.95, 39.72], [0.89, 14.07, 38.39], [2.66, 15.95, 35.29], [0.89, 14.07, 33.97], [2.66, 16.05, 32.25], [0.89, 14.03, 30.72], [2.66, 12.38, 29.26], [0.89, 10.32, 44.46], [2.66, 12.19, 43.13], [0.89, 10.32, 41.43], [2.66, 12.2, 39.72], [0.89, 10.32, 38.39], [2.66, 12.2, 35.29], [0.89, 10.32, 33.97], [2.66, 12.05, 32.24], [0.89, 10.31, 30.1], [2.66, 8.27, 29.12]], "largest_force_eV_per_A": 0.029}, "notes_on_the_results": {"known_limit": "Against measurements of liquid metals on crystals with a gap, this method's works of separation did worse than predicting no change. They are those of ideal, clean faces, and can be many times the measured ones, above all on diamond, SiC and nitrides. ", "warnings": ["The Fermi level has reached r²SCAN's own conduction band, whose carriers hold it back, so the barriers are less sure. The edges are read just behind the relaxed atoms."]}, "run_times": ["structure search with the learned potential PET-MAD and D3 (176 atoms): 534 s on 16 vCPUs (AMD EPYC).", "r²SCAN+rVV10 potentials and edges of a bulk crystal in our DFT code (14 atoms): 6 s on 16 vCPUs (AMD EPYC).", "HSE06 band edges of a bulk crystal in our DFT code (14 atoms): 11 s on 16 vCPUs (AMD EPYC).", "r²SCAN+rVV10 relaxation of a slab in our DFT code, 3 runs (50 to 176 atoms): 63 to 1,124 s each on 16 vCPUs (AMD EPYC).", "r²SCAN+rVV10 single point of a slab in our DFT code (176 atoms): 325 s on 60 vCPUs (Intel Xeon).", "r²SCAN+rVV10 single point of a slab in our DFT code, 2 runs (50 to 126 atoms): 73 to 84 s each on 16 vCPUs (AMD EPYC, Intel Xeon)."]}